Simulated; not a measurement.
{"material": "amorphous Si₇₇Ta₂₃ oxide", "family": "silicate, aluminate and oxynitride glasses", "design": {"Al": 0, "Mg": 0, "Sr": 0, "La": 0, "Y": 0, "Sc": 0, "Ta": 23, "Ti": 0, "nitrogen": 0}, "nominal_atomic_percent": {"Si": 24.72, "Ta": 7.38, "O": 67.9}, "method": "One small cell of this glass, which a learned potential quenched from the melt. r²SCAN in the DFT code relaxed the atoms without spin, in a cell whose volume the potential had set, and HSE06 was run on the result. A gap lies between a cell's highest filled and lowest empty levels at Γ, so tail and defect states count. The formation energy is from the elements' crystals and O₂ and N₂ molecules, with no correction. The quench is many orders of magnitude faster than any real melt's, and the glass has no hydrogen or pores, so a deposited film may be denser or lighter. This composition may crystallise or unmix when it is really melted.", "check_against_measurements": "None of these values has been checked against measurements.", "atoms_in_the_cell": {"O": 55, "Si": 20, "Ta": 6}, "shows_crystalline_order": false, "formation_energy_ev_per_atom": -2.935, "r2scan_gap_ev": 4.503, "hse06_gap_ev": 5.64, "relaxation": {"converged": true, "steps": 7, "energy_change_ev": -0.191, "largest_force_left_ev_per_angstrom": 0.052}, "structure_from_the_learned_potential": {"cubic_cell_side_angstrom": 10.803, "positions_angstrom": {"O": [[9.595, 6.828, 8.438], [7.394, 5.578, 7.875], [7.58, 10.263, 0.404], [4.743, 5.29, 7.865], [10.503, 1.027, 7.796], [4.529, 2.821, 2.258], [8.217, 7.888, 4.57], [6.982, 10.127, 8.603], [7.632, 6.549, 2.38], [2.52, 6.76, 7.253], [1.905, 2.509, 2.635], [10.059, 7.486, 2.63], [3.448, 6.979, 4.771], [9.63, 10.778, 5.169], [1.843, 9.554, 6.221], [6.634, 1.76, 0.978], [5.12, 8.295, 8.409], [6.381, 3.752, 6.359], [6.817, 2.28, 3.545], [5.798, 2.016, 8.144], [10.437, 9.033, 7.302], [1.273, 1.302, 5.42], [0.782, 2.669, 9.506], [9.454, 4.318, 9.216], [5.629, 8.18, 4.019], [6.724, 4.2, 1.745], [5.85, 6.23, 5.736], [7.272, 1.307, 5.884], [8.768, 0.864, 2.289], [0.373, 9.511, 1.355], [7.016, 7.965, 10.149], [6.539, 9.118, 6.26], [0.374, 6.753, 5.611], [2.911, 2.915, 0.159], [1.693, 7.57, 1.274], [8.999, 1.584, 10.532], [2.45, 4.52, 8.804], [9.753, 2.373, 4.105], [4.639, 10.672, 7.424], [0.714, 8.136, 9.63], [3.143, 1.995, 8.445], [3.381, 0.616, 1.49], [4.576, 0.493, 9.963], [5.56, 6.277, 0.701], [1.374, 8.468, 3.843], [9.244, 9.219, 9.56], [3.555, 6.703, 9.724], [2.391, 9.842, 10.447], [4.632, 9.105, 0.581], [9.343, 5.536, 4.173], [5.21, 5.729, 3.231], [8.307, 2.553, 7.826], [9.695, 4.854, 6.7], [0.788, 4.274, 4.927], [7.206, 10.224, 3.919]], "Si": [[3.764, 10.454, 0.252], [6.918, 8.868, 4.709], [5.809, 9.536, 7.623], [2.346, 3.038, 9.43], [0.669, 8.25, 2.428], [7.696, 9.396, 9.875], [9.001, 5.387, 8.085], [10.202, 8.277, 8.7], [8.019, 0.92, 0.882], [6.294, 5.711, 2.02], [3.178, 2.235, 1.607], [1.303, 8.768, 0.185], [3.288, 5.842, 8.363], [5.011, 6.752, 4.451], [4.515, 1.12, 8.473], [8.802, 6.885, 3.432], [6.923, 2.368, 7.026], [6.156, 2.758, 2.164], [6.086, 5.22, 6.971], [10.422, 5.354, 5.366]], "Ta": [[9.751, 2.403, 9.044], [8.178, 1.039, 4.167], [0.758, 2.554, 4.176], [1.958, 7.764, 5.65], [5.116, 7.653, 10.289], [0.18, 10.661, 6.416]]}}, "structure_relaxed_by_dft": {"cubic_cell_side_angstrom": 10.803, "positions_angstrom": {"O": [[9.576, 6.858, 8.437], [7.384, 5.587, 7.938], [7.474, 10.278, 0.373], [4.744, 5.274, 7.839], [10.437, 1.107, 7.736], [4.552, 2.83, 2.218], [8.279, 7.92, 4.579], [6.961, 10.096, 8.588], [7.644, 6.552, 2.428], [2.523, 6.759, 7.259], [1.952, 2.489, 2.623], [10.096, 7.423, 2.636], [3.512, 7.022, 4.822], [9.697, 10.74, 5.119], [1.802, 9.513, 6.213], [6.657, 1.826, 0.908], [5.066, 8.305, 8.435], [6.422, 3.799, 6.338], [6.851, 2.275, 3.487], [5.71, 2.026, 8.031], [10.371, 9.129, 7.38], [1.259, 1.318, 5.422], [0.776, 2.655, 9.515], [9.469, 4.339, 9.254], [5.699, 8.167, 3.985], [6.738, 4.235, 1.734], [5.922, 6.294, 5.775], [7.407, 1.411, 5.862], [8.714, 0.821, 2.253], [0.364, 9.482, 1.386], [6.982, 7.932, 10.133], [6.524, 9.077, 6.268], [0.344, 6.761, 5.659], [2.937, 2.889, 0.121], [1.713, 7.568, 1.258], [9.033, 1.551, 10.523], [2.455, 4.489, 8.76], [9.856, 2.313, 3.991], [4.619, 10.635, 7.371], [0.69, 8.138, 9.653], [3.09, 1.948, 8.403], [3.417, 0.615, 1.454], [4.566, 0.479, 9.903], [5.517, 6.354, 0.818], [1.411, 8.388, 3.831], [9.219, 9.217, 9.654], [3.571, 6.644, 9.717], [2.362, 9.848, 10.439], [4.611, 9.112, 0.553], [9.32, 5.52, 4.227], [5.25, 5.687, 3.315], [8.195, 2.57, 7.969], [9.668, 4.841, 6.743], [0.77, 4.275, 4.979], [7.231, 10.25, 3.988]], "Si": [[3.747, 10.456, 0.205], [6.956, 8.858, 4.731], [5.781, 9.505, 7.625], [2.341, 3.013, 9.405], [0.687, 8.206, 2.417], [7.648, 9.372, 9.872], [8.991, 5.404, 8.124], [10.173, 8.304, 8.748], [7.993, 0.916, 0.832], [6.299, 5.732, 2.074], [3.199, 2.226, 1.581], [1.29, 8.773, 0.199], [3.288, 5.822, 8.342], [5.06, 6.77, 4.49], [4.468, 1.086, 8.402], [8.831, 6.875, 3.462], [6.911, 2.41, 7.015], [6.171, 2.783, 2.116], [6.11, 5.246, 6.985], [10.405, 5.353, 5.412]], "Ta": [[9.739, 2.429, 9.047], [8.198, 1.053, 4.117], [0.826, 2.574, 4.176], [1.956, 7.748, 5.633], [5.09, 7.637, 10.302], [0.16, 10.679, 6.422]]}}, "run_times": ["a learned potential's quench at 7 K/ps in LAMMPS, 4 melts to a run, 4 runs (402 atoms): 2,620 to 3,825 s each on 4 vCPUs (AMD EPYC, Intel Xeon).", "a learned potential's quench of 6 small cells in LAMMPS (81 atoms): 211 s on 4 vCPUs (AMD EPYC).", "r²SCAN relaxation, 6 runs (81 atoms): 30 to 141 s each on 16 vCPUs (AMD EPYC).", "r²SCAN single point, 6 runs (81 atoms): 6 to 11 s each on 16 vCPUs (AMD EPYC, Intel Xeon).", "HSE06 single point, 6 runs (81 atoms): 13 to 33 s each on 16 vCPUs (AMD EPYC, Intel Xeon)."]}